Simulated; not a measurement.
{"formula": "Sr3Rh4Al12", "space_group": "P6_3/mmc", "property": "Bader charges", "method": {"name": "r²SCAN, with Bader's analysis of the density", "program": "our DFT code", "known_error": "In our tests on over 100 crystals, our DFT code's and VASP's mean charges of an element differed by 0.01 e in the median, and by about 0.3 e at most, in perchlorates, where our DFT code's match a calculation with all the electrons."}, "notes": ["Sites are numbered by element in the order of the structure's list, and are given only where an element's atoms differ by 0.05 e or more.", "A Bader charge is not an oxidation state: in a salt it's usually smaller, and in an alloy it also counts how the atoms share the space.", "Our own script averages the atoms' charges, and gives any maximum of the density on a bond between two like atoms of a non-metal or metalloid to those atoms.", "Electrons between the atoms, as in an electride, count as an atom's unless the density has a maximum there."], "structure": {"cell": {"a": 8.947, "c": 9.668}, "sites": [["Sr", "6h", 0.1936, 0.3872, 0.25], ["Rh", "2a", 0, 0, 0], ["Rh", "6g", 0.5, 0, 0], ["Al", "2b", 0, 0, 0.25], ["Al", "4f", "1/3", "2/3", 0.5094], ["Al", "6h", 0.5633, 0.1266, 0.25], ["Al", "12k", 0.1622, 0.3244, 0.5781]], "relaxed_in": "r²SCAN", "starting_structure": "a guess, made by putting other elements into another crystal's structure, and relaxing or resizing it with learned potentials"}, "values": {"mean_charges_e": {"Sr": 1.22, "Rh": -3.76, "Al": 0.95}, "charges_of_unlike_sites_e": {"Rh1": -4.12, "Rh2": -3.64, "Al1": 1.04, "Al2": 1.19, "Al3": 0.6, "Al4": 1.03}, "mean_basin_volumes_Å3": {"Sr": 17.5, "Rh": 33.9, "Al": 12.2}}, "ground_state": {"method": "r²SCAN", "program": "our DFT code", "energy_above_hull_meV_per_atom": 0, "magnetic_order": "none"}, "run_times": {"this_property": ["Our DFT code, r²SCAN single point with Bader charges (38 atoms, 180 k-points): 63 s on 16 vCPUs (Intel Xeon)."]}}